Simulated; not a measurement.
{"series": "Paramagnetic pairs with Ge on a site of Al in α-Al₂O₃, at the charge +1", "what_changes": "its partner (a small v is a vacancy)", "about": "These values are gathered from the members' own records, and the series may have further members that aren't given here. A pair of members is compared in the methods that have both. The methods disagree on it if two put it in opposite orders, each by more than any stated margin, and it's otherwise too close to tell if one is within that margin. Signs are counted likewise. A percentage is null where the mean size is within the margin. Agreement between methods doesn't show that they're right.", "quantities": [{"quantity": "the principal hyperfine coupling of ²⁷Al, for the shell and along the axis where it's largest in HSE06, in MHz", "methods_and_checks": ["These are calculated by DFT in VASP, in HSE06, a dielectric-dependent PBE0, r²SCAN and PBEsol, all at HSE06's static structure, with no spin–orbit coupling. Even in the hybrids, a small isotropic part can be off by tens of per cent or more for that reason, as each record's tests on radicals show. Each cell has one k-point. For the same spin density a coupling goes as 1/S. Against measured couplings, HSE06's median error in size was 7% for nuclei other than transition-metal guests' own, which passed our check, and 39% for those, which missed it: d³ and d⁵ ions were too small, and the d⁷ and d⁸ ions of Co, Ni and Cu too large."], "members": [{"member": "C_Al, S = 1/2", "HSE06": 18.1, "DD-PBE0": 16.8, "r²SCAN": 19.3, "PBEsol": 24.8}, {"member": "C_O, S = 1", "HSE06": 30.6, "DD-PBE0": 30.6, "r²SCAN": 29.5, "PBEsol": 34.6}, {"member": "Ca_Al, S = 1/2", "HSE06": -24.1, "DD-PBE0": -26.6, "r²SCAN": -19.0, "PBEsol": -15.4}, {"member": "Cl_O, S = 1/2", "note": "never the lowest charge", "HSE06": 6.58, "DD-PBE0": 6.42, "r²SCAN": 6.37, "PBEsol": 7.36}, {"member": "F_O, S = 1/2", "note": "never the lowest charge", "HSE06": 9.59, "DD-PBE0": 9.13, "r²SCAN": 9.5, "PBEsol": 11.3}, {"member": "Ge_Al, S = 1/2", "note": "never the lowest charge", "HSE06": 6.88, "DD-PBE0": 6.5, "r²SCAN": 7.01, "PBEsol": 8.26}, {"member": "H_i, S = 1/2", "note": "never the lowest charge", "HSE06": 14.9, "DD-PBE0": 14.3, "r²SCAN": 15.6, "PBEsol": 17.7}, {"member": "Hf_Al, S = 1/2", "note": "never the lowest charge", "HSE06": 9.42, "DD-PBE0": 8.88, "r²SCAN": 9.52, "PBEsol": 11.4}, {"member": "Mg_Al, S = 1/2", "HSE06": -23.3, "DD-PBE0": -24.3, "r²SCAN": -19.3, "PBEsol": -14.5}, {"member": "N_O, S = 1/2", "HSE06": -22.5, "DD-PBE0": -23.2, "r²SCAN": -23.5, "PBEsol": -19.9}, {"member": "Si_Al, S = 1/2", "note": "never the lowest charge", "HSE06": 9.13, "DD-PBE0": 8.6, "r²SCAN": 9.44, "PBEsol": 11.2}, {"member": "Zn_Al, S = 1/2", "HSE06": -11.7, "DD-PBE0": -12.4, "r²SCAN": -10.4, "PBEsol": -9.06}, {"member": "Zr_Al, S = 1/2", "note": "a small coupling of Zr is rough; never the lowest charge", "HSE06": 9.9, "DD-PBE0": 9.34, "r²SCAN": 9.99, "PBEsol": 12.0}, {"member": "v_Al, S = 3/2", "note": "another state is close", "HSE06": -8.76, "DD-PBE0": -9.0, "r²SCAN": -7.82, "PBEsol": -7.12}], "agreement": {"margin": 1.0, "all methods": {"on_each_member's_sign": {"agree": 14, "disagree": 0}, "on_each_pair's_order": {"agree": 81, "disagree": 2, "too_close_to_tell": 8}}, "DD-PBE0 against HSE06": {"on_each_member's_sign": {"agree": 14, "disagree": 0}, "on_each_pair's_order": {"agree": 82, "disagree": 0, "too_close_to_tell": 9}, "mean_difference": -0.691, "mean_absolute_difference_as_percent_of_the_mean_size": 4.7, "mean_absolute_difference_in_changes_between_members_as_percent_of_their_mean_size": 3.2}, "r²SCAN against HSE06": {"on_each_member's_sign": {"agree": 14, "disagree": 0}, "on_each_pair's_order": {"agree": 81, "disagree": 1, "too_close_to_tell": 9}, "mean_difference": 0.819, "mean_absolute_difference_as_percent_of_the_mean_size": 7.9, "mean_absolute_difference_in_changes_between_members_as_percent_of_their_mean_size": 9.4}, "PBEsol against HSE06": {"on_each_member's_sign": {"agree": 14, "disagree": 0}, "on_each_pair's_order": {"agree": 81, "disagree": 1, "too_close_to_tell": 9}, "mean_difference": 3.42, "mean_absolute_difference_as_percent_of_the_mean_size": 23.3, "mean_absolute_difference_in_changes_between_members_as_percent_of_their_mean_size": 14.4}}}, {"quantity": "the principal hyperfine coupling of ¹⁷O, for the shell and along the axis where it's largest in HSE06, in MHz", "methods_and_checks": ["These are calculated by DFT in VASP, in HSE06, a dielectric-dependent PBE0, r²SCAN and PBEsol, all at HSE06's static structure, with no spin–orbit coupling. Even in the hybrids, a small isotropic part can be off by tens of per cent or more for that reason, as each record's tests on radicals show. Each cell has one k-point. For the same spin density a coupling goes as 1/S. Against measured couplings, HSE06's median error in size was 7% for nuclei other than transition-metal guests' own, which passed our check, and 39% for those, which missed it: d³ and d⁵ ions were too small, and the d⁷ and d⁸ ions of Co, Ni and Cu too large."], "members": [{"member": "C_Al, S = 1/2", "HSE06": -42.4, "DD-PBE0": -43.1, "r²SCAN": -49.5, "PBEsol": -37.9}, {"member": "C_O, S = 1", "HSE06": -30.1, "DD-PBE0": -30.6, "r²SCAN": -32.2, "PBEsol": -27.8}, {"member": "Ca_Al, S = 1/2", "HSE06": -222.0, "DD-PBE0": -234.0, "r²SCAN": -227.0, "PBEsol": -163.0}, {"member": "Cl_O, S = 1/2", "note": "never the lowest charge", "HSE06": -174.0, "DD-PBE0": -180.0, "r²SCAN": -177.0, "PBEsol": -155.0}, {"member": "F_O, S = 1/2", "note": "never the lowest charge", "HSE06": -145.0, "DD-PBE0": -148.0, "r²SCAN": -148.0, "PBEsol": -136.0}, {"member": "Ge_Al, S = 1/2", "note": "never the lowest charge", "HSE06": -163.0, "DD-PBE0": -166.0, "r²SCAN": -163.0, "PBEsol": -153.0}, {"member": "H_i, S = 1/2", "note": "never the lowest charge", "HSE06": -185.0, "DD-PBE0": -189.0, "r²SCAN": -186.0, "PBEsol": -172.0}, {"member": "Hf_Al, S = 1/2", "note": "never the lowest charge", "HSE06": -113.0, "DD-PBE0": -117.0, "r²SCAN": -119.0, "PBEsol": -99.2}, {"member": "Mg_Al, S = 1/2", "HSE06": -254.0, "DD-PBE0": -278.0, "r²SCAN": -237.0, "PBEsol": -150.0}, {"member": "N_O, S = 1/2", "HSE06": -27.9, "DD-PBE0": -28.0, "r²SCAN": -31.9, "PBEsol": -28.4}, {"member": "Si_Al, S = 1/2", "note": "never the lowest charge", "HSE06": -192.0, "DD-PBE0": -197.0, "r²SCAN": -194.0, "PBEsol": -176.0}, {"member": "Zn_Al, S = 1/2", "HSE06": -99.8, "DD-PBE0": -109.0, "r²SCAN": -92.9, "PBEsol": -71.0}, {"member": "Zr_Al, S = 1/2", "note": "a small coupling of Zr is rough; never the lowest charge", "HSE06": -112.0, "DD-PBE0": -116.0, "r²SCAN": -118.0, "PBEsol": -97.5}, {"member": "v_Al, S = 3/2", "note": "another state is close", "HSE06": -97.7, "DD-PBE0": -103.0, "r²SCAN": -107.0, "PBEsol": -72.3}], "agreement": {"margin": 1.0, "all methods": {"on_each_member's_sign": {"agree": 14, "disagree": 0}, "on_each_pair's_order": {"agree": 81, "disagree": 8, "too_close_to_tell": 2}}, "DD-PBE0 against HSE06": {"on_each_member's_sign": {"agree": 14, "disagree": 0}, "on_each_pair's_order": {"agree": 90, "disagree": 0, "too_close_to_tell": 1}, "mean_difference": -5.77, "mean_absolute_difference_as_percent_of_the_mean_size": 4.3, "mean_absolute_difference_in_changes_between_members_as_percent_of_their_mean_size": 7.3}, "r²SCAN against HSE06": {"on_each_member's_sign": {"agree": 14, "disagree": 0}, "on_each_pair's_order": {"agree": 88, "disagree": 1, "too_close_to_tell": 2}, "mean_difference": -1.76, "mean_absolute_difference_as_percent_of_the_mean_size": 3.9, "mean_absolute_difference_in_changes_between_members_as_percent_of_their_mean_size": 8.0}, "PBEsol against HSE06": {"on_each_member's_sign": {"agree": 14, "disagree": 0}, "on_each_pair's_order": {"agree": 81, "disagree": 8, "too_close_to_tell": 2}, "mean_difference": 22.8, "mean_absolute_difference_as_percent_of_the_mean_size": 17.2, "mean_absolute_difference_in_changes_between_members_as_percent_of_their_mean_size": 31.3}}}]}